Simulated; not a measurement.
{"series": "The wires of Mo2N (fcc metal with ordered N in half of its octahedral holes) along [110]", "what_changes": "the diameter, and with it the cross-section's shape and any surplus element", "about": "These values are gathered from the members' own records, and the series may have further members that aren't given here. A pair of members is compared in the methods that have both. The methods disagree on it if two put it in opposite orders, each by more than any stated margin, and it's otherwise too close to tell if one is within that margin. Signs are counted likewise. A percentage is null where the mean size is within the margin. Agreement between methods doesn't show that they're right.", "quantities": [{"quantity": "the ballistic conductance per area along [110], in 1/(fΩ m²)", "methods_and_checks": ["Plane-wave DFT in VASP, for perfect, free-standing cuts through the crystal, relaxed in r²SCAN in their shortest repeat, and scaled to each other method's lattice. PBEsol+SOC has spin–orbit coupling. Sizes are nominal. The ballistic conductance counts the open channels at 300 K, and isn't a resistivity. It hasn't been checked against measurements."], "members": [{"member": "0.48 nm, of Mo6N3", "note": "An atom moved by 0.8 Å from the ideal cut, so this has partly rebuilt itself, and may no longer have the named faces or the crystal's packing. It has moments in r²SCAN, unlike the bulk in these runs. r²SCAN tends to overestimate a metal's moments, so they may be too large or spurious. The methods differ by over half on the largest moment, which is part of their spread. In r²SCAN two starts ended in different states of the spins, and this is the lowest that we found. In r²SCAN it has a gap, so only thermal carriers conduct, and their number is very unsure, as these functionals usually underestimate gaps. The work function is then counted from within that gap.", "r²SCAN": 0.0025, "PBEsol": 0.442, "RPBE": 0.427, "PBEsol+SOC": 0.442}, {"member": "0.55 nm, of Mo8N4", "note": "An atom moved by 0.8 Å from the ideal cut, so this has partly rebuilt itself, and may no longer have the named faces or the crystal's packing. It has moments in r²SCAN, unlike the bulk in these runs. r²SCAN tends to overestimate a metal's moments, so they may be too large or spurious. The methods differ by over half on the largest moment, which is part of their spread. Its moments gain only 5 meV, on few k-points, and weren't checked on denser ones, which removed some such gains in other wires. In r²SCAN, PBEsol, RPBE and PBEsol+SOC it has a gap, so only thermal carriers conduct, and their number is very unsure, as these functionals usually underestimate gaps. The work function is then counted from within that gap.", "r²SCAN": 0.041, "PBEsol": 0.142, "RPBE": 0.082, "PBEsol+SOC": 0.139}], "agreement": {"margin": 0.03, "all methods": {"on_each_member's_sign": {"agree": 1, "disagree": 0, "too_close_to_tell": 1}, "on_each_pair's_order": {"agree": 0, "disagree": 1}}, "PBEsol against r²SCAN": {"on_each_member's_sign": {"agree": 1, "disagree": 0, "too_close_to_tell": 1}, "on_each_pair's_order": {"agree": 0, "disagree": 1}, "mean_difference": 0.27, "mean_absolute_difference_as_percent_of_the_mean_size": null, "mean_absolute_difference_in_changes_between_members_as_percent_of_their_mean_size": 879.2}, "RPBE against r²SCAN": {"on_each_member's_sign": {"agree": 1, "disagree": 0, "too_close_to_tell": 1}, "on_each_pair's_order": {"agree": 0, "disagree": 1}, "mean_difference": 0.233, "mean_absolute_difference_as_percent_of_the_mean_size": null, "mean_absolute_difference_in_changes_between_members_as_percent_of_their_mean_size": 996.1}, "PBEsol+SOC against r²SCAN": {"on_each_member's_sign": {"agree": 1, "disagree": 0, "too_close_to_tell": 1}, "on_each_pair's_order": {"agree": 0, "disagree": 1}, "mean_difference": 0.269, "mean_absolute_difference_as_percent_of_the_mean_size": null, "mean_absolute_difference_in_changes_between_members_as_percent_of_their_mean_size": 887.0}}}, {"quantity": "the excess energy over the bulk and any surplus element, for the nominal surface, in J/m²", "methods_and_checks": ["Plane-wave DFT in VASP, for perfect, free-standing cuts through the crystal, relaxed in r²SCAN in their shortest repeat, and scaled to each other method's lattice. PBEsol+SOC has spin–orbit coupling. Sizes are nominal. The ballistic conductance counts the open channels at 300 K, and isn't a resistivity. It hasn't been checked against measurements."], "members": [{"member": "0.48 nm, of Mo6N3", "note": "An atom moved by 0.8 Å from the ideal cut, so this has partly rebuilt itself, and may no longer have the named faces or the crystal's packing. It has moments in r²SCAN, unlike the bulk in these runs. r²SCAN tends to overestimate a metal's moments, so they may be too large or spurious. The methods differ by over half on the largest moment, which is part of their spread. In r²SCAN two starts ended in different states of the spins, and this is the lowest that we found. In r²SCAN it has a gap, so only thermal carriers conduct, and their number is very unsure, as these functionals usually underestimate gaps. The work function is then counted from within that gap.", "r²SCAN": 2.46, "PBEsol": 2.69, "RPBE": 2.0}, {"member": "0.55 nm, of Mo8N4", "note": "An atom moved by 0.8 Å from the ideal cut, so this has partly rebuilt itself, and may no longer have the named faces or the crystal's packing. It has moments in r²SCAN, unlike the bulk in these runs. r²SCAN tends to overestimate a metal's moments, so they may be too large or spurious. The methods differ by over half on the largest moment, which is part of their spread. Its moments gain only 5 meV, on few k-points, and weren't checked on denser ones, which removed some such gains in other wires. In r²SCAN, PBEsol, RPBE and PBEsol+SOC it has a gap, so only thermal carriers conduct, and their number is very unsure, as these functionals usually underestimate gaps. The work function is then counted from within that gap.", "r²SCAN": 2.65, "PBEsol": 2.89, "RPBE": 2.18}], "agreement": {"margin": 0.03, "all methods": {"on_each_member's_sign": {"agree": 2, "disagree": 0}, "on_each_pair's_order": {"agree": 1, "disagree": 0}}, "PBEsol against r²SCAN": {"on_each_member's_sign": {"agree": 2, "disagree": 0}, "on_each_pair's_order": {"agree": 1, "disagree": 0}, "mean_difference": 0.235, "mean_absolute_difference_as_percent_of_the_mean_size": 9.2, "mean_absolute_difference_in_changes_between_members_as_percent_of_their_mean_size": 5.3}, "RPBE against r²SCAN": {"on_each_member's_sign": {"agree": 2, "disagree": 0}, "on_each_pair's_order": {"agree": 1, "disagree": 0}, "mean_difference": -0.465, "mean_absolute_difference_as_percent_of_the_mean_size": 18.2, "mean_absolute_difference_in_changes_between_members_as_percent_of_their_mean_size": 5.3}}}]}